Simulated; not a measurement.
{"formula": "Ca2PtSn", "space_group": "P2_1/m", "property": "Bader charges", "method": {"name": "r²SCAN, with Bader's analysis of the density", "program": "our DFT code", "known_error": "In our tests on over 100 crystals, our DFT code's and VASP's mean charges of an element differed by 0.01 e in the median, and by about 0.3 e at most, in perchlorates, where our DFT code's match a calculation with all the electrons."}, "notes": ["A Bader charge is not an oxidation state: in a salt it's usually smaller, and in an alloy it also counts how the atoms share the space.", "Our own script averages the atoms' charges, and gives any maximum of the density on a bond between two like atoms of a non-metal or metalloid to those atoms.", "Electrons between the atoms, as in an electride, count as an atom's unless the density has a maximum there.", "The values leave out spin–orbit coupling."], "caution": "The crystal's structure or ground state is in some doubt; see the notes after the results.", "values": {"mean_charges_e": {"Ca": 1.38, "Pt": -1.76, "Sn": -1.0}, "mean_basin_volumes_Å3": {"Ca": 15.7, "Pt": 38.3, "Sn": 39.6}}, "structure": {"cell": {"a": 5.637, "b": 4.75, "c": 8.399, "beta": 103.89}, "sites": [["Ca", "2e", 0.1994, 0.25, 0.4373], ["Ca", "2e", 0.7328, 0.25, 0.9192], ["Pt", "2e", 0.1746, 0.25, 0.7812], ["Sn", "2e", 0.6468, 0.25, 0.2729]], "relaxed_in": "r²SCAN", "starting_structure": "a guess, made by putting other elements into a known structure and scaling its cell"}, "ground_state": {"method": "r²SCAN", "program": "our DFT code", "energy_above_hull_meV_per_atom": 112, "magnetic_order": "none"}, "notes_on_the_results": {"notes": ["The remaining notes are on the crystal's structure and ground state.", "Started from a learned potential's guess instead, DFT relaxes the crystal into another form, with space group P2_1/m and 26.88 Å³ per atom, which is 6 meV per atom lower, and which the energy above the hull doesn't count."]}, "run_times": {"this_property": ["Our DFT code, r²SCAN single point with Bader charges (8 atoms, 420 k-points): 13 s on 16 vCPUs (AMD EPYC)."]}}